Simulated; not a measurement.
{"material": "I4/mcm CuAl₂(110) on C2/m Sc₂Si₂O₇(010)", "family": "metals on semiconductors and insulators", "design": {"substrate": "Sc2Si2O7", "film": "CuAl2", "fit": 1}, "method": "One abrupt interface between two stoichiometric slabs in vacuum, at 0 K, with the film strained to the substrate. Indices are on the axes of each space group's standard setting. Each crystal was relaxed beforehand in r²SCAN+rVV10 in VASP. The learned potential PET-MAD ranked its faces and endings, and with D3 chose the arrangement, and but for magnetic metals and some other magnets set the film's thinning and inner displacements and each slab's far face, which DFT holds as they are. r²SCAN+rVV10 in our DFT code (PAW, 480 eV, dipole correction) relaxed up to 6 Å on each side of the interface, and the same atoms of each slab alone, for up to three pairs of endings. The values are those of the pair with the highest work of separation less the cost of its two cuts, which is the potential's less what the bare slabs gain in DFT. Band edges are those of the unstrained bulk crystals in HSE06, plus any spin–orbit shift from r²SCAN in VASP, lined up by the atoms' potentials in each slab's middle, and followed to the interface along any field there.", "check_against_measurements": {"summary": "The barriers were compared with published measurements on 249 pairs, whatever face was measured and with a pair's two barriers related by its measured gap, and were 0.45 eV off for electrons and 0.53 for holes (root mean square), with the largest misses on wide gaps. Their differences between two substrates under one metal beat predicting none, though for electrons only narrowly without the gaps of over 5 eV, but those between two metals on one substrate didn't: they were 0.44 eV off against 0.38, though 70% of those measured at 0.2 eV or more had the right sign. The works were compared with those of 62 pairs, mostly from liquid drops on ceramics or glass and then raised by 28% (the median by which the solid metals' calculated surface energies exceed their liquids' measured surface tensions), and were 0.76 J/m² too high on average, most of all on nitrides, SiC and diamond, and their differences were worse than predicting none (1.04 against 0.54 J/m²). The dipole is unchecked. Where two metals' barriers were calculated to differ by 0.65 eV or more, the measured difference was typically a third of that, so a ranking of metals is the calculation's, and may not hold in real contacts. The 25 electron barriers that were calculated at 0.6 eV or less, with 1.5 eV or more for holes, were 0.5 eV too low on average. About a fifth of the library was added after this comparison: most of its magnets, ordered alloys and semimetals, every crystal of over 24 atoms, and those with Pr, Nd or a noble gas. Eleven electron barriers with those metals, seven of them Cr's, were then 0.77 eV off, or 0.43 without Cr on BN, which was 2.2 eV too low. Three more were stopped unfinished.", "properties": {"electron barrier": {"bar": "missed, with an error in a change of substrate of 0.63 eV, against a bar of 0.40 and 1.31 for predicting no change", "least_change_taken_as_resolved": "0.65 eV"}, "hole barrier": {"bar": "missed, with an error in a change of substrate of 0.80 eV, against a bar of 0.40 and 1.71 for predicting no change", "least_change_taken_as_resolved": "0.8 eV"}}, "failed": {"a barrier's change between two metals on one substrate": "an error of 0.44 eV, against a bar of 0.40 and 0.38 for predicting no change", "work of separation": "an error in a change of 1.04 J/m², against a bar of 0.45 and 0.54 for predicting no change"}}, "known_limit": "Against measurements of liquid metals on crystals with a gap, this method's works of separation did worse than predicting no change. They are those of ideal, clean faces, and can be many times the measured ones, above all on diamond, SiC and nitrides.", "warnings": ["Nothing tests how far the two crystals would react in time, or whether this interface could be grown. Other faces, endings or oxygen contents can give very different values."], "substrate": {"formula": "Sc2Si2O7", "space_group": "C2/m", "lattice_lengths_A": [6.513, 8.496, 4.681], "face": "(010)", "cells_in_the_ending": 1, "outer_planes_before_relaxing": "ScO₂, Si₂O₃ at 1.6 Å, ScO₂ at 3.1 Å", "on_the_relaxed_bare_face": "each element's outermost atom lies at a depth of 0.0 Å for O, 0.1 Å for Sc and 1.3 Å for Si", "hse06_gap_eV": 6.39, "r2scan_rvv10_gap_without_spin_orbit_coupling_eV": 4.94, "spin_orbit_coupling_included": false, "bare_ionisation_energy_eV": 7.29, "bare_electron_affinity_eV": 0.9}, "film": {"formula": "CuAl2", "space_group": "I4/mcm", "lattice_lengths_A": [5.99, 5.99, 4.791], "face": "(110)", "cells_in_the_ending": 1, "outer_planes_before_relaxing": "Al, Cu₂ at 0.8 Å, Al at 1.5 Å, Al₂ at 2.9 Å", "on_the_relaxed_bare_face": "each element's outermost atom lies at a depth of 0.0 Å for Al and 0.5 Å for Cu", "note": "The lattice lengths are the unstrained crystal's, and the bare levels the strained film's.", "bare_work_function_eV": 4.43}, "fit": "3 cells of CuAl₂(110) on 2 of Sc₂Si₂O₇(010), with [001] along [001], in 59.5 Å² and 164 atoms; the film is strained by +1.2% and −3.5% in the plane and +0.9% along its normal", "values": {"electron_barrier_eV": 1.55, "hole_barrier_eV": 4.84, "work_of_separation_J_per_m2": 1.63, "shortest_distance_across_A": 1.85, "interface_dipole_eV": 1.98}, "standard_errors": {}, "definitions": {"electron_barrier_eV": "The substrate's conduction edge less the Fermi level.", "hole_barrier_eV": "The Fermi level less the substrate's valence edge.", "work_of_separation_J_per_m2": "The energy to part the interface into two relaxed slabs, with the film still strained.", "shortest_distance_across_A": "The shortest distance between an atom of the substrate and one of the film.", "interface_dipole_eV": "How far joining raises the film's levels against the substrate's, from where a common vacuum level puts them."}, "search": ["the learned potential PET-MAD, with D3's dispersion, relaxed 32 placings of 2 pairs of endings, and has a work of separation of 1.85 J/m² for this one", "Sc₂Si₂O₇ ends, before relaxing and in one cell of its face, in ScO₂, Si₂O₃ at 1.6 Å, ScO₂ at 3.1 Å", "CuAl₂ ends, before relaxing and in one cell of its face, in Al, Cu₂ at 0.8 Å, Al at 1.5 Å, Al₂ at 2.9 Å"], "other_endings": ["in the same DFT with CuAl₂ ending in Al₂, Al at 1.3 Å, Cu₂ at 2.1 Å, Al at 2.9 Å, which ranks 0.48 J/m² behind: electron barrier 1.61 eV, hole barrier 4.78 eV, dipole +2.01 eV and work of separation 1.16 J/m², with a bare work function of 4.51 eV for CuAl₂ and Al–O nearest across (its joined cell's furthest atom, of O, moved 0.53 Å)"], "bonding": "shortest distance across 1.85 Å (Al–O, the film's atom first); contacts within 1.17 times their covalent radii and 0.7 Å of both atoms' shortest: Al–O 6.7 per nm² at 1.85–1.91 Å, Cu–Sc 6.7 per nm² at 2.59–3.03 Å", "structure": {"cell_A": [[4.681, 0.0, 0.0], [1.815, 12.706, 0.0], [0.0, 0.0, 46.08]], "symbols": "Sc O O Si Si O O O O O Sc Sc O O Si Si O O O O O Sc Sc O O Si Si O O O O O Sc Sc O O Si Si O O O O O Sc Sc O O Si Si O O O O O Sc Sc O O Si Si O O O O O Sc Sc O O Si Si O O O O O Sc Sc O O Si Si O O O O O Sc Sc O O Si Si O O O O O Sc Sc O O Si Si O O O O O Sc Al Al Al Cu Cu Al Al Al Al Cu Cu Al Al Al Al Cu Cu Al Al Al Al Cu Cu Al Al Al Al Cu Cu Al Al Al Al Cu Cu Al Al Al Al Cu Cu Al Al Al Al Cu Cu Al Al Al Al Cu Cu Al", "substrate_atoms": 110, "positions_from_the_learned_potential_A": [[3.96, 3.18, 6.65], [0.71, 1.76, 6.57], [2.53, 4.6, 6.56], [1.69, 4.95, 7.89], [1.56, 1.4, 7.89], [4.16, 12.71, 7.75], [5.09, 3.93, 8.1], [2.84, 2.42, 8.09], [2.59, 4.91, 9.27], [0.65, 1.44, 9.27], [3.96, 3.18, 9.67], [4.68, 0.0, 10.6], [4.61, 4.68, 10.92], [3.31, 1.67, 10.92], [2.37, 1.75, 12.25], [0.87, 4.6, 12.25], [1.62, 3.18, 12.25], [1.16, 0.67, 12.25], [2.09, 5.68, 12.25], [3.3, 1.67, 13.59], [4.63, 4.68, 13.59], [1.81, 12.71, 13.87], [3.96, 3.18, 14.88], [0.66, 1.5, 15.15], [2.59, 4.85, 15.15], [1.66, 4.93, 16.5], [1.59, 1.42, 16.5], [2.34, -0.0, 16.5], [5.12, 3.85, 16.5], [2.81, 2.5, 16.5], [2.59, 4.85, 17.84], [0.66, 1.5, 17.84], [3.96, 3.18, 18.11], [1.81, 12.71, 19.12], [4.63, 4.68, 19.4], [3.3, 1.67, 19.4], [2.37, 1.75, 20.74], [0.87, 4.6, 20.74], [1.62, 3.18, 20.74], [1.16, 0.67, 20.74], [2.09, 5.68, 20.74], [3.31, 1.67, 22.1], [4.65, 4.67, 22.09], [4.68, 0.0, 22.36], [4.01, 3.16, 23.33], [0.66, 1.44, 23.76], [2.64, 4.78, 23.57], [1.7, 4.99, 24.87], [1.6, 1.42, 25.1], [4.16, 12.71, 25.25], [5.15, 3.93, 24.98], [2.83, 2.5, 25.01], [2.66, 5.12, 26.19], [0.71, 1.75, 26.44], [3.93, 3.38, 26.48], [2.53, 9.53, 6.65], [3.96, 8.11, 6.57], [5.78, 10.95, 6.56], [4.94, 11.31, 7.89], [4.81, 7.75, 7.89], [5.59, 6.35, 7.75], [3.65, 10.28, 8.1], [1.41, 8.78, 8.09], [5.84, 11.27, 9.27], [3.9, 7.79, 9.27], [2.53, 9.53, 9.67], [3.25, 6.35, 10.6], [3.18, 11.03, 10.92], [1.88, 8.03, 10.92], [5.62, 8.11, 12.25], [4.12, 10.95, 12.25], [4.87, 9.53, 12.25], [4.4, 7.03, 12.25], [5.34, 12.03, 12.25], [1.87, 8.03, 13.59], [3.19, 11.03, 13.59], [3.25, 6.35, 13.87], [2.53, 9.53, 14.88], [3.91, 7.85, 15.15], [5.83, 11.2, 15.15], [4.91, 11.28, 16.5], [4.84, 7.78, 16.5], [0.91, 6.35, 16.5], [3.69, 10.2, 16.5], [1.38, 8.86, 16.5], [5.83, 11.2, 17.84], [3.91, 7.85, 17.84], [2.53, 9.53, 18.11], [3.25, 6.35, 19.12], [3.19, 11.03, 19.4], [1.87, 8.03, 19.4], [5.62, 8.11, 20.74], [4.12, 10.95, 20.74], [4.87, 9.53, 20.74], [4.4, 7.03, 20.74], [5.34, 12.03, 20.74], [1.85, 8.04, 22.09], [3.19, 11.04, 22.1], [3.25, 6.35, 22.32], [2.49, 9.55, 23.33], [3.86, 7.93, 23.57], [5.83, 11.26, 23.76], [4.9, 11.28, 25.09], [4.8, 7.71, 24.87], [0.91, 6.35, 24.6], [3.66, 10.2, 25.01], [1.34, 8.78, 24.98], [5.78, 10.95, 26.44], [3.84, 7.59, 26.2], [2.57, 9.33, 26.48], [3.32, 4.98, 39.52], [3.16, 7.73, 39.52], [5.58, 6.35, 38.32], [4.5, 4.24, 37.35], [2.16, 4.24, 37.36], [3.24, 6.36, 36.65], [1.0, 5.03, 35.25], [5.5, 7.69, 35.25], [3.25, 6.35, 33.93], [2.16, 4.24, 33.11], [4.5, 4.26, 33.15], [0.91, 6.35, 32.25], [3.32, 5.02, 30.98], [3.18, 7.7, 30.98], [5.59, 6.36, 29.47], [1.99, 8.41, 28.86], [4.33, 8.54, 28.87], [3.25, 6.35, 27.53], [5.49, 9.22, 39.52], [5.33, 11.96, 39.52], [3.07, 10.59, 38.32], [1.99, 8.47, 37.35], [4.33, 8.47, 37.36], [5.41, 10.59, 36.65], [3.16, 9.26, 35.25], [2.98, 11.93, 35.25], [5.41, 10.59, 33.93], [4.34, 8.46, 33.11], [2.0, 8.45, 33.15], [3.06, 10.57, 32.32], [5.54, 9.17, 31.01], [5.31, 11.86, 31.11], [3.02, 10.56, 29.6], [4.16, 12.7, 29.05], [4.68, 0.0, 29.13], [5.36, 10.73, 28.21], [1.16, 0.75, 39.52], [1.0, 3.49, 39.52], [3.42, 2.12, 38.32], [2.34, 0.0, 37.35], [4.68, 0.0, 37.36], [1.08, 2.12, 36.65], [3.51, 0.79, 35.25], [3.33, 3.46, 35.25], [1.08, 2.12, 33.93], [4.68, 0.0, 33.15], [2.34, 0.0, 33.17], [3.43, 2.13, 32.32], [1.19, 0.85, 31.11], [0.96, 3.54, 31.0], [3.47, 2.15, 29.6], [4.51, 4.31, 28.86], [2.16, 4.17, 28.87], [1.14, 1.97, 28.2]], "relaxed_positions_A": [[3.96, 3.18, 6.65], [0.71, 1.76, 6.57], [2.53, 4.6, 6.56], [1.69, 4.95, 7.89], [1.56, 1.4, 7.89], [4.16, 12.71, 7.75], [5.09, 3.93, 8.1], [2.84, 2.42, 8.09], [2.59, 4.91, 9.27], [0.65, 1.44, 9.27], [3.96, 3.18, 9.67], [4.68, 0.0, 10.6], [4.61, 4.68, 10.92], [3.31, 1.67, 10.92], [2.37, 1.75, 12.25], [0.87, 4.6, 12.25], [1.62, 3.18, 12.25], [1.16, 0.67, 12.25], [2.09, 5.68, 12.25], [3.3, 1.67, 13.59], [4.63, 4.68, 13.59], [1.81, 12.71, 13.87], [3.96, 3.18, 14.88], [0.66, 1.5, 15.15], [2.59, 4.85, 15.15], [1.66, 4.93, 16.5], [1.59, 1.42, 16.5], [2.34, 0.0, 16.5], [5.12, 3.85, 16.5], [2.81, 2.5, 16.5], [2.59, 4.85, 17.84], [0.66, 1.5, 17.84], [3.96, 3.18, 18.11], [1.81, 12.71, 19.12], [4.63, 4.68, 19.4], [3.3, 1.67, 19.4], [2.37, 1.75, 20.74], [0.87, 4.6, 20.74], [1.62, 3.18, 20.74], [1.16, 0.67, 20.74], [2.09, 5.68, 20.74], [3.31, 1.67, 22.08], [4.63, 4.67, 22.07], [4.68, 0.0, 22.38], [4.0, 3.16, 23.35], [0.66, 1.45, 23.74], [2.62, 4.76, 23.55], [1.68, 4.99, 24.86], [1.6, 1.43, 25.08], [4.16, 12.71, 25.21], [5.12, 3.94, 24.97], [2.82, 2.51, 24.99], [2.64, 5.12, 26.17], [0.71, 1.76, 26.42], [3.9, 3.35, 26.52], [2.53, 9.53, 6.65], [3.96, 8.11, 6.57], [5.78, 10.95, 6.56], [4.94, 11.31, 7.89], [4.81, 7.75, 7.89], [5.59, 6.35, 7.75], [3.65, 10.28, 8.1], [1.41, 8.78, 8.09], [5.84, 11.27, 9.27], [3.9, 7.79, 9.27], [2.53, 9.53, 9.67], [3.25, 6.35, 10.6], [3.18, 11.03, 10.92], [1.88, 8.03, 10.92], [5.62, 8.11, 12.25], [4.12, 10.95, 12.25], [4.87, 9.53, 12.25], [4.4, 7.03, 12.25], [5.34, 12.03, 12.25], [1.87, 8.03, 13.59], [3.19, 11.03, 13.59], [3.25, 6.35, 13.87], [2.53, 9.53, 14.88], [3.91, 7.85, 15.15], [5.83, 11.2, 15.15], [4.91, 11.28, 16.5], [4.84, 7.78, 16.5], [0.91, 6.35, 16.5], [3.69, 10.2, 16.5], [1.38, 8.86, 16.5], [5.83, 11.2, 17.84], [3.91, 7.85, 17.84], [2.53, 9.53, 18.11], [3.25, 6.35, 19.12], [3.19, 11.03, 19.4], [1.87, 8.03, 19.4], [5.62, 8.11, 20.74], [4.12, 10.95, 20.74], [4.87, 9.53, 20.74], [4.4, 7.03, 20.74], [5.34, 12.03, 20.74], [1.86, 8.04, 22.07], [3.18, 11.04, 22.08], [3.25, 6.35, 22.34], [2.5, 9.54, 23.35], [3.88, 7.95, 23.55], [5.84, 11.26, 23.74], [4.9, 11.28, 25.08], [4.82, 7.72, 24.86], [0.91, 6.35, 24.53], [3.68, 10.2, 24.99], [1.37, 8.77, 24.97], [5.78, 10.95, 26.42], [3.86, 7.59, 26.17], [2.6, 9.35, 26.52], [3.32, 4.98, 39.53], [3.16, 7.73, 39.53], [5.58, 6.35, 38.33], [4.5, 4.24, 37.36], [2.16, 4.24, 37.38], [3.24, 6.36, 36.66], [0.99, 5.03, 35.26], [5.49, 7.69, 35.26], [3.25, 6.35, 33.94], [2.18, 4.24, 33.1], [4.52, 4.24, 33.16], [0.91, 6.35, 32.29], [3.37, 5.0, 30.98], [3.13, 7.71, 30.98], [5.59, 6.35, 29.49], [1.93, 8.41, 28.83], [4.29, 8.51, 28.89], [3.25, 6.35, 27.5], [5.49, 9.22, 39.53], [5.33, 11.96, 39.53], [3.07, 10.59, 38.33], [1.98, 8.47, 37.36], [4.33, 8.47, 37.38], [5.41, 10.59, 36.66], [3.16, 9.26, 35.26], [2.98, 11.93, 35.26], [5.41, 10.59, 33.94], [4.32, 8.46, 33.1], [1.98, 8.46, 33.16], [3.06, 10.58, 32.3], [5.49, 9.22, 31.0], [5.31, 11.89, 31.09], [3.01, 10.56, 29.56], [4.16, 12.71, 29.01], [4.68, 0.0, 29.1], [5.35, 10.71, 28.2], [1.16, 0.75, 39.53], [1.0, 3.49, 39.53], [3.42, 2.12, 38.33], [2.34, 0.0, 37.36], [4.68, 0.0, 37.38], [1.08, 2.12, 36.66], [3.51, 0.79, 35.26], [3.33, 3.46, 35.26], [1.08, 2.12, 33.94], [4.68, 0.0, 33.15], [2.34, 0.0, 33.18], [3.44, 2.12, 32.3], [1.18, 0.82, 31.09], [1.01, 3.49, 31.0], [3.49, 2.15, 29.56], [4.56, 4.3, 28.83], [2.21, 4.2, 28.89], [1.15, 1.99, 28.2]], "largest_force_eV_per_A": 0.054}, "run_times": ["structure search with the learned potential PET-MAD and D3 (164 atoms): 411 s on 16 vCPUs (AMD EPYC).", "r²SCAN+rVV10 potentials and edges of a bulk crystal in our DFT code (11 atoms): 5 s on 16 vCPUs (AMD EPYC).", "HSE06 band edges of a bulk crystal in our DFT code (11 atoms): 7 s on 16 vCPUs (AMD EPYC).", "r²SCAN+rVV10 relaxation of a slab in our DFT code, 5 runs (54 to 164 atoms): 37 to 626 s each on 16 vCPUs (AMD EPYC, Intel Xeon).", "r²SCAN+rVV10 single point of a slab in our DFT code, 2 runs (164 atoms): 280 to 467 s each on 60 vCPUs (Intel Xeon).", "r²SCAN+rVV10 single point of a slab in our DFT code, 3 runs (54 to 110 atoms): 55 to 406 s each on 16 vCPUs (AMD EPYC, Intel Xeon)."]}